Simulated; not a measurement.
{"material": "P4/nmm NdSF(001) on R-3m RbNdSe₂(10-11)", "family": "junctions of semiconductors and insulators", "design": {"substrate": "RbNdSe2", "film": "NdSF", "fit": 1}, "method": "One abrupt interface between two stoichiometric slabs in vacuum, at 0 K, with the film strained to the substrate. Indices are on the axes of each space group's standard setting. Each crystal was relaxed beforehand in r²SCAN+rVV10 in VASP. The learned potential PET-MAD ranked its faces and endings, and with D3 chose the arrangement, and but for magnetic metals and some other magnets set the film's thinning and inner displacements and each slab's far face, which DFT holds as they are. r²SCAN+rVV10 in our DFT code (PAW, 480 eV, dipole correction) relaxed up to 6 Å on each side of the interface, and the same atoms of each slab alone, for up to three pairs of endings. The values are those of the pair with the highest work of separation less the cost of its two cuts, which is the potential's less what the bare slabs gain in DFT. Band edges are those of the unstrained bulk crystals in HSE06, plus any spin–orbit shift from r²SCAN in VASP, lined up by the atoms' potentials in each slab's middle, and followed to the interface along any field there.", "check_against_measurements": {"summary": "The valence offsets were compared with published measurements on 103 pairs, whatever face was measured, and the conduction offsets on 40, many of them derived from measured gaps. They were 0.91 and 0.93 eV off (root mean square). Half of the valence offsets were within 0.38 eV, but 19 missed by over 1 eV, and the worst by 3.9 eV. Sorted afterwards, those with a face that is said to be made neutral by a partly filled plane, or with a warning of a field, did no better than predicting no change, and those with a gap of over 6 eV were about 1.2 eV off. The work and the dipole are unchecked. About a fifth of the library was added after this comparison: most of its magnets, ordered alloys and semimetals, every crystal of over 24 atoms, and those with Pr, Nd or a noble gas.", "properties": {"valence offset": {"bar": "missed, with a mean error in a change of 0.92 eV, against a bar of 0.35 and 1.76 for predicting no change", "least_change_taken_as_resolved": "0.95 eV"}, "conduction offset": {"bar": "missed, with a mean error in a change of 0.70 eV, against a bar of 0.35 and 1.42 for predicting no change", "least_change_taken_as_resolved": "0.95 eV"}}}, "warnings": ["The 4f electrons of Nd are held in the core, as for a trivalent atom, by pslibrary's PAW files with an added f projector that was set by agreement with VASP.", "In real RbNdSe₂, 4f levels can lie inside this gap, which may then be narrower, and neither code has them.", "In real NdSF, 4f levels can lie inside this gap, which may then be narrower, and neither code has them.", "Nothing tests how far the two crystals would react in time, or whether this interface could be grown. Other faces, endings or oxygen contents can give very different values."], "caution": "Some of these results are doubtful; see the notes after them.", "substrate": {"formula": "RbNdSe2", "space_group": "R-3m", "lattice_lengths_A": [4.344, 4.344, 23.773], "face": "(10-11)", "cells_in_the_ending": 2, "outer_planes_before_relaxing": "Rb, Se₂ at 0.9 Å, Nd₂ at 1.9 Å, Se₂ at 2.8 Å", "on_the_relaxed_bare_face": "each element's outermost atom lies at a depth of 0.0 Å for Rb, 0.9 Å for Se and 2.1 Å for Nd", "hse06_gap_eV": 2.51, "r2scan_rvv10_gap_without_spin_orbit_coupling_eV": 2.18, "spin_orbit_coupling_included": true, "bare_ionisation_energy_eV": 4.61, "bare_electron_affinity_eV": 2.1}, "film": {"formula": "NdSF", "space_group": "P4/nmm", "lattice_lengths_A": [3.932, 3.932, 6.899], "face": "(001)", "cells_in_the_ending": 1, "outer_planes_before_relaxing": "S, Nd at 0.9 Å, F₂ at 2.4 Å", "on_the_relaxed_bare_face": "each element's outermost atom lies at a depth of 0.0 Å for S, 0.9 Å for Nd and 2.5 Å for F", "note": "The lattice lengths are the unstrained crystal's, and the bare levels the strained film's.", "hse06_gap_eV": 2.05, "r2scan_rvv10_gap_without_spin_orbit_coupling_eV": 1.61, "spin_orbit_coupling_included": true, "bare_ionisation_energy_eV": 6.92, "bare_electron_affinity_eV": 4.87}, "fit": "9 cells of NdSF(001) on 4 of RbNdSe₂(10-11), with [120] along [1-210], in 139.4 Å² and 242 atoms; the film is strained by +3.2% and −2.9% in the plane and +0.0% along its normal", "values": {"valence_offset_eV": -0.69, "conduction_offset_eV": -1.14, "work_of_separation_J_per_m2": 0.26, "shortest_distance_across_A": 3.13, "interface_dipole_eV": 1.63, "alignment": "staggered (type II), with the lower conduction edge in NdSF and the higher valence edge in RbNdSe₂"}, "standard_errors": {}, "definitions": {"valence_offset_eV": "The film's valence edge less the substrate's.", "conduction_offset_eV": "The film's conduction edge less the substrate's.", "work_of_separation_J_per_m2": "The energy to part the interface into two relaxed slabs, with the film still strained.", "shortest_distance_across_A": "The shortest distance between an atom of the substrate and one of the film.", "interface_dipole_eV": "How far joining raises the film's levels against the substrate's, from where a common vacuum level puts them."}, "search": ["the learned potential PET-MAD, with D3's dispersion, relaxed 32 placings, and has a work of separation of 0.34 J/m² for this one", "RbNdSe₂(10-11) is made neutral by a partly filled outer plane, and ends, before relaxing and in 2 cells of its face, in Rb, Se₂ at 0.9 Å, Nd₂ at 1.9 Å, Se₂ at 2.8 Å", "NdSF ends, before relaxing and in one cell of its face, in S, Nd at 0.9 Å, F₂ at 2.4 Å", "the potential has no spin, and was given La in place of Nd"], "other_endings": [], "bonding": "shortest distance across 3.13 Å (Nd–Se, the film's atom first); contacts within 1.17 times their covalent radii and 0.7 Å of both atoms' shortest: Nd–Se 1.4 per nm² at 3.13–3.17 Å, S–Rb 3.6 per nm² at 3.17–3.66 Å, Nd–Rb 1.4 per nm² at 3.53–3.66 Å", "structure": {"cell_A": [[-8.688, 0.0, 0.0], [4.344, -16.046, 0.0], [0.0, 0.0, 53.76]], "symbols": "Rb Se Se Nd Nd Se Se Rb Rb Se Se Nd Nd Se Se Rb Rb Se Se Nd Nd Se Se Rb Rb Se Se Nd Nd Se Se Rb Rb Se Se Nd Nd Se Se Rb Rb Se Se Nd Nd Se Se Rb Rb Se Se Nd Nd Se Se Rb Rb Se Se Nd Nd Se Se Rb Rb Se Se Nd Nd Se Se Rb Rb Se Se Nd Nd Se Se Rb S Nd F F Nd S S Nd F F Nd S S Nd F F Nd S S Nd F F Nd S S Nd F F Nd S S Nd F F Nd S S Nd F F Nd S S Nd F F Nd S S Nd F F Nd S S Nd F F Nd S S Nd F F Nd S S Nd F F Nd S S Nd F F Nd S S Nd F F Nd S S Nd F F Nd S S Nd F F Nd S S Nd F F Nd S S Nd F F Nd S S Nd F F Nd S S Nd F F Nd S S Nd F F Nd S S Nd F F Nd S S Nd F F Nd S S Nd F F Nd S S Nd F F Nd S S Nd F F Nd S S Nd F F Nd S", "substrate_atoms": 80, "positions_from_the_learned_potential_A": [[-2.21, -2.8, 6.93], [-0.04, -0.47, 7.85], [-4.31, -0.4, 7.81], [-4.36, -6.98, 8.95], [0.02, -6.9, 9.0], [-2.2, -4.95, 9.8], [-6.49, -5.02, 9.86], [0.04, -2.47, 10.65], [-4.38, -2.46, 10.63], [-4.33, -7.96, 11.7], [-0.01, -7.97, 11.7], [-2.17, -6.07, 12.65], [-6.52, -6.07, 12.65], [-0.0, -4.28, 13.64], [-4.34, -4.28, 13.64], [-6.52, -1.76, 14.51], [-2.17, -1.76, 14.51], [-2.17, -7.27, 15.38], [-6.52, -7.27, 15.38], [-0.0, -5.48, 16.37], [-4.34, -5.48, 16.37], [-6.52, -3.69, 17.35], [-2.17, -3.69, 17.35], [-4.34, -1.18, 18.22], [-0.0, -1.18, 18.22], [-0.0, -6.68, 19.1], [-4.34, -6.68, 19.1], [-6.57, -4.87, 20.19], [-2.21, -4.86, 20.15], [-4.39, -3.04, 21.16], [-0.07, -3.05, 21.12], [-2.04, -0.55, 22.28], [-6.54, -0.49, 21.95], [-6.72, -6.07, 22.94], [-2.3, -6.02, 22.81], [-4.58, -4.26, 23.88], [-0.17, -4.16, 23.99], [-2.48, -2.74, 25.06], [-6.76, -2.43, 24.59], [-4.61, -0.11, 25.36], [-0.03, -10.83, 6.93], [2.13, -8.49, 7.85], [-2.13, -8.42, 7.81], [-2.19, -15.0, 8.95], [2.19, -14.92, 9.0], [-0.02, -12.98, 9.8], [-4.32, -13.05, 9.86], [2.22, -10.5, 10.65], [-2.21, -10.48, 10.63], [-2.16, -15.99, 11.7], [2.16, -15.99, 11.7], [-0.0, -14.09, 12.65], [-4.34, -14.09, 12.65], [2.17, -12.3, 13.64], [-2.17, -12.3, 13.64], [-4.34, -9.79, 14.51], [-0.0, -9.79, 14.51], [-0.0, -15.29, 15.38], [-4.34, -15.29, 15.38], [2.17, -13.5, 16.37], [-2.17, -13.5, 16.37], [-4.34, -11.72, 17.35], [-0.0, -11.72, 17.35], [-2.17, -9.2, 18.22], [2.17, -9.2, 18.22], [2.17, -14.7, 19.1], [-2.17, -14.7, 19.1], [-4.32, -12.9, 20.18], [0.06, -12.91, 20.16], [-2.1, -11.06, 21.08], [2.23, -11.07, 21.16], [0.02, -8.58, 22.02], [-4.43, -8.48, 21.98], [-4.19, -13.99, 22.98], [0.19, -13.99, 22.91], [-1.99, -12.12, 23.81], [2.48, -12.03, 24.03], [0.22, -10.62, 25.05], [-4.01, -10.26, 24.68], [-1.6, -7.93, 25.29], [-5.01, -0.06, 46.83], [-5.73, -2.73, 45.89], [-4.04, -1.84, 44.24], [-6.7, -0.95, 44.21], [-5.01, -0.05, 42.58], [-5.73, -2.73, 41.69], [-5.01, -0.06, 39.64], [-5.73, -2.73, 38.79], [-4.04, -1.84, 37.22], [-6.7, -0.95, 37.22], [-5.01, -0.06, 35.64], [-5.73, -2.73, 34.8], [-5.01, -0.06, 32.74], [-5.73, -2.76, 31.85], [-4.01, -1.85, 30.29], [-6.77, -0.98, 30.23], [-5.01, -0.06, 28.83], [-5.63, -2.69, 27.75], [0.79, -10.76, 46.83], [0.06, -13.43, 45.89], [1.75, -12.54, 44.24], [-0.9, -11.64, 44.21], [0.78, -10.75, 42.58], [0.06, -13.43, 41.69], [0.78, -10.75, 39.64], [0.06, -13.43, 38.79], [1.75, -12.54, 37.22], [-0.91, -11.64, 37.22], [0.78, -10.75, 35.64], [0.06, -13.43, 34.8], [0.78, -10.75, 32.74], [0.06, -13.4, 31.9], [1.74, -12.55, 30.21], [-0.88, -11.66, 30.16], [0.75, -10.78, 28.33], [0.0, -13.53, 27.58], [-2.59, -12.54, 46.83], [-3.32, -15.21, 45.89], [-1.63, -14.32, 44.24], [-4.28, -13.43, 44.21], [-2.6, -12.53, 42.58], [-3.32, -15.21, 41.69], [-2.6, -12.54, 39.64], [-3.32, -15.21, 38.79], [-1.63, -14.32, 37.22], [-4.29, -13.43, 37.22], [-2.6, -12.54, 35.64], [-3.32, -15.21, 34.8], [-2.6, -12.54, 32.74], [-3.34, -15.22, 31.91], [-1.65, -14.31, 30.27], [-4.28, -13.43, 30.22], [-2.62, -12.56, 28.63], [-3.26, -15.22, 27.59], [2.72, -14.33, 46.83], [-2.35, -0.95, 45.89], [-0.66, -0.06, 44.24], [1.03, -15.21, 44.21], [2.71, -14.32, 42.58], [-2.35, -0.95, 41.69], [2.71, -14.32, 39.64], [-2.36, -0.95, 38.79], [-0.67, -0.06, 37.22], [1.02, -15.21, 37.22], [2.71, -14.32, 35.64], [-2.35, -0.95, 34.8], [2.71, -14.32, 32.74], [-2.33, -0.97, 31.87], [-0.63, -0.06, 30.24], [1.03, -15.17, 30.3], [2.71, -14.32, 28.66], [-2.38, -0.81, 27.76], [-6.45, -5.41, 46.83], [1.51, -8.08, 45.89], [-5.49, -7.19, 44.24], [0.54, -6.3, 44.21], [-6.46, -5.4, 42.58], [1.51, -8.08, 41.69], [-6.46, -5.41, 39.64], [1.51, -8.08, 38.79], [-5.49, -7.19, 37.22], [0.54, -6.3, 37.22], [-6.46, -5.4, 35.64], [1.51, -8.08, 34.8], [-6.46, -5.41, 32.74], [1.52, -8.1, 31.86], [-5.48, -7.2, 30.17], [0.57, -6.27, 30.22], [-6.41, -5.41, 28.57], [1.44, -8.03, 27.57], [-1.15, -7.19, 46.83], [-1.87, -9.87, 45.89], [-0.18, -8.97, 44.24], [-2.84, -8.08, 44.21], [-1.15, -7.18, 42.58], [-1.87, -9.86, 41.69], [-1.15, -7.19, 39.64], [-1.87, -9.86, 38.79], [-0.18, -8.97, 37.22], [-2.84, -8.08, 37.22], [-1.15, -7.19, 35.64], [-1.87, -9.86, 34.8], [-1.15, -7.19, 32.74], [-1.88, -9.87, 31.85], [-0.18, -8.95, 30.25], [-2.92, -8.05, 30.2], [-1.13, -7.19, 28.74], [-1.95, -9.84, 27.8], [-4.52, -8.98, 46.83], [-5.25, -11.65, 45.89], [-3.56, -10.76, 44.24], [2.47, -9.86, 44.21], [-4.53, -8.97, 42.58], [-5.25, -11.64, 41.69], [-4.53, -8.97, 39.64], [-5.25, -11.65, 38.79], [-3.56, -10.75, 37.22], [2.47, -9.86, 37.22], [-4.53, -8.97, 35.64], [-5.25, -11.64, 34.8], [-4.53, -8.97, 32.74], [-5.28, -11.64, 31.86], [-3.62, -10.78, 30.21], [2.45, -9.88, 30.1], [-4.59, -8.99, 28.47], [-5.31, -11.77, 27.54], [0.3, -1.85, 46.83], [-0.42, -4.52, 45.89], [-7.42, -3.63, 44.24], [-1.39, -2.73, 44.21], [0.3, -1.84, 42.58], [-0.42, -4.51, 41.69], [0.3, -1.84, 39.64], [-0.42, -4.51, 38.79], [-7.42, -3.62, 37.22], [-1.39, -2.73, 37.22], [0.3, -1.84, 35.64], [-0.42, -4.51, 34.8], [0.3, -1.84, 32.74], [-0.42, -4.5, 31.86], [-7.43, -3.65, 30.17], [-1.34, -2.77, 30.07], [0.34, -1.83, 28.43], [-0.31, -4.63, 27.41], [-3.08, -3.63, 46.83], [-3.8, -6.3, 45.89], [-2.11, -5.41, 44.24], [-4.77, -4.51, 44.21], [-3.08, -3.62, 42.58], [-3.8, -6.3, 41.69], [-3.08, -3.62, 39.64], [-3.8, -6.3, 38.79], [-2.11, -5.4, 37.22], [-4.77, -4.51, 37.22], [-3.08, -3.62, 35.64], [-3.8, -6.3, 34.8], [-3.08, -3.62, 32.74], [-3.8, -6.29, 31.86], [-2.09, -5.4, 30.16], [-4.69, -4.55, 30.16], [-3.02, -3.6, 28.37], [-3.79, -6.3, 27.43]], "relaxed_positions_A": [[-2.21, -2.8, 6.93], [-0.04, -0.47, 7.85], [-4.31, -0.4, 7.81], [-4.36, -6.98, 8.95], [0.02, -6.9, 9.0], [-2.2, -4.95, 9.8], [-6.49, -5.02, 9.86], [0.04, -2.47, 10.65], [-4.38, -2.46, 10.63], [-4.33, -7.96, 11.7], [-0.01, -7.97, 11.7], [-2.17, -6.07, 12.65], [-6.52, -6.07, 12.65], [0.0, -4.28, 13.64], [-4.34, -4.28, 13.64], [-6.52, -1.76, 14.51], [-2.17, -1.76, 14.51], [-2.17, -7.27, 15.38], [-6.52, -7.27, 15.38], [0.0, -5.48, 16.37], [-4.34, -5.48, 16.37], [-6.52, -3.69, 17.35], [-2.17, -3.69, 17.35], [-4.34, -1.18, 18.22], [0.0, -1.18, 18.22], [0.0, -6.68, 19.1], [-4.34, -6.68, 19.1], [-6.57, -4.9, 20.08], [-2.2, -4.89, 20.06], [-4.38, -3.07, 21.05], [-0.08, -3.09, 21.06], [-2.04, -0.56, 22.25], [-6.55, -0.52, 21.91], [-6.73, -6.1, 22.85], [-2.3, -6.07, 22.71], [-4.59, -4.28, 23.63], [-0.17, -4.21, 23.77], [-2.53, -3.06, 25.17], [-6.74, -2.55, 24.5], [-4.59, -0.21, 25.3], [-0.03, -10.83, 6.93], [2.13, -8.49, 7.85], [-2.13, -8.42, 7.81], [-2.19, -15.0, 8.95], [2.19, -14.92, 9.0], [-0.02, -12.98, 9.8], [-4.32, -13.05, 9.86], [2.22, -10.5, 10.65], [-2.21, -10.48, 10.63], [-2.16, -15.99, 11.7], [2.16, -15.99, 11.7], [0.0, -14.09, 12.65], [-4.34, -14.09, 12.65], [2.17, -12.3, 13.64], [-2.17, -12.3, 13.64], [-4.34, -9.79, 14.51], [0.0, -9.79, 14.51], [0.0, -15.29, 15.38], [-4.34, -15.29, 15.38], [2.17, -13.5, 16.37], [-2.17, -13.5, 16.37], [-4.34, -11.72, 17.35], [0.0, -11.72, 17.35], [-2.17, -9.2, 18.22], [2.17, -9.2, 18.22], [2.17, -14.7, 19.1], [-2.17, -14.7, 19.1], [-4.32, -12.93, 20.09], [0.04, -12.95, 20.08], [-2.11, -11.09, 20.99], [2.21, -11.1, 21.06], [0.02, -8.62, 21.99], [-4.45, -8.51, 21.93], [-4.2, -14.0, 22.9], [0.16, -14.03, 22.83], [-2.02, -12.14, 23.64], [2.43, -12.06, 23.78], [0.22, -10.79, 25.09], [-4.05, -10.39, 24.59], [-1.69, -8.04, 25.21], [-4.99, -0.07, 46.64], [-5.71, -2.75, 45.69], [-4.02, -1.85, 44.05], [-6.68, -0.96, 44.02], [-4.99, -0.06, 42.39], [-5.72, -2.74, 41.5], [-4.99, -0.07, 39.44], [-5.72, -2.74, 38.6], [-4.03, -1.85, 37.03], [-6.68, -0.96, 37.02], [-4.99, -0.07, 35.45], [-5.72, -2.74, 34.6], [-4.99, -0.07, 32.55], [-5.7, -2.77, 31.68], [-3.99, -1.83, 30.22], [-6.75, -0.98, 30.16], [-4.98, -0.07, 28.81], [-5.65, -2.69, 27.77], [0.8, -10.77, 46.64], [0.08, -13.44, 45.69], [1.77, -12.55, 44.05], [-0.89, -11.66, 44.02], [0.8, -10.76, 42.39], [0.08, -13.44, 41.5], [0.8, -10.77, 39.44], [0.08, -13.44, 38.6], [1.77, -12.55, 37.03], [-0.89, -11.66, 37.02], [0.8, -10.76, 35.45], [0.08, -13.44, 34.6], [0.8, -10.77, 32.55], [0.08, -13.41, 31.72], [1.76, -12.57, 30.15], [-0.85, -11.67, 30.05], [0.76, -10.8, 28.22], [0.04, -13.58, 27.61], [-2.57, -12.55, 46.64], [-3.3, -15.23, 45.69], [-1.61, -14.33, 44.05], [-4.26, -13.44, 44.02], [-2.58, -12.54, 42.39], [-3.3, -15.22, 41.5], [-2.58, -12.55, 39.44], [-3.3, -15.22, 38.6], [-1.61, -14.33, 37.03], [-4.27, -13.44, 37.02], [-2.58, -12.55, 35.45], [-3.3, -15.22, 34.6], [-2.58, -12.55, 32.55], [-3.31, -15.22, 31.75], [-1.63, -14.32, 30.2], [-4.24, -13.46, 30.14], [-2.59, -12.58, 28.61], [-3.25, -15.24, 27.62], [2.73, -14.34, 46.64], [-2.33, -0.96, 45.69], [-0.64, -0.07, 44.05], [1.04, -15.22, 44.02], [2.73, -14.33, 42.39], [-2.34, -0.96, 41.5], [2.73, -14.33, 39.44], [-2.34, -0.96, 38.6], [-0.65, -0.07, 37.03], [1.04, -15.22, 37.02], [2.73, -14.33, 35.45], [-2.34, -0.96, 34.6], [2.73, -14.33, 32.55], [-2.32, -0.97, 31.71], [-0.62, -0.07, 30.17], [1.05, -15.18, 30.21], [2.73, -14.32, 28.65], [-2.35, -0.81, 27.72], [-6.44, -5.42, 46.64], [1.53, -8.09, 45.69], [-5.47, -7.2, 44.05], [0.56, -6.31, 44.02], [-6.44, -5.41, 42.39], [1.52, -8.09, 41.5], [-6.44, -5.42, 39.44], [1.52, -8.09, 38.6], [-5.47, -7.2, 37.03], [0.56, -6.31, 37.02], [-6.44, -5.42, 35.45], [1.52, -8.09, 34.6], [-6.44, -5.42, 32.55], [1.54, -8.11, 31.69], [-5.48, -7.21, 30.11], [0.6, -6.28, 30.14], [-6.39, -5.43, 28.57], [1.46, -8.04, 27.58], [-1.13, -7.21, 46.64], [-1.85, -9.88, 45.69], [-0.16, -8.99, 44.05], [-2.82, -8.09, 44.02], [-1.13, -7.2, 42.39], [-1.85, -9.87, 41.5], [-1.13, -7.2, 39.44], [-1.85, -9.87, 38.6], [-0.17, -8.98, 37.03], [-2.82, -8.09, 37.02], [-1.13, -7.2, 35.45], [-1.85, -9.87, 34.6], [-1.13, -7.2, 32.55], [-1.86, -9.88, 31.67], [-0.17, -8.94, 30.18], [-2.9, -8.07, 30.13], [-1.11, -7.19, 28.72], [-1.94, -9.84, 27.8], [-4.51, -8.99, 46.64], [-5.23, -11.66, 45.69], [-3.54, -10.77, 44.05], [2.49, -9.87, 44.02], [-4.51, -8.98, 42.39], [-5.23, -11.66, 41.5], [-4.51, -8.98, 39.44], [-5.23, -11.66, 38.6], [-3.54, -10.76, 37.03], [2.49, -9.87, 37.02], [-4.51, -8.98, 35.45], [-5.23, -11.66, 34.6], [-4.51, -8.98, 32.55], [-5.26, -11.65, 31.69], [-3.59, -10.79, 30.16], [2.45, -9.89, 30.02], [-4.57, -9.01, 28.5], [-5.25, -11.78, 27.61], [0.32, -1.86, 46.64], [-0.4, -4.53, 45.69], [-7.4, -3.64, 44.05], [-1.37, -2.74, 44.02], [0.31, -1.85, 42.39], [-0.41, -4.52, 41.5], [0.32, -1.85, 39.44], [-0.41, -4.53, 38.6], [-7.4, -3.63, 37.03], [-1.37, -2.74, 37.02], [0.32, -1.85, 35.45], [-0.41, -4.52, 34.6], [0.32, -1.85, 32.55], [-0.41, -4.51, 31.7], [-7.41, -3.65, 30.13], [-1.35, -2.79, 29.97], [0.35, -1.85, 28.49], [-0.26, -4.64, 27.49], [-3.06, -3.64, 46.64], [-3.78, -6.31, 45.69], [-2.09, -5.42, 44.05], [-4.75, -4.52, 44.02], [-3.06, -3.63, 42.39], [-3.78, -6.31, 41.5], [-3.06, -3.63, 39.44], [-3.79, -6.31, 38.6], [-2.1, -5.42, 37.03], [-4.75, -4.52, 37.02], [-3.06, -3.63, 35.45], [-3.78, -6.31, 34.6], [-3.06, -3.63, 32.55], [-3.79, -6.29, 31.69], [-2.06, -5.42, 30.11], [-4.68, -4.56, 30.07], [-2.98, -3.61, 28.22], [-3.76, -6.37, 27.5]], "largest_force_eV_per_A": 0.06}, "notes_on_the_results": {"warnings": ["RbNdSe₂'s bare levels, and so the dipole, are those of its partly filled plane, and may be far from a real surface's. So may the line-up, where the crystals hardly bond."]}, "run_times": ["structure search with the learned potential PET-MAD and D3 (242 atoms): 359 s on 16 vCPUs (AMD EPYC).", "r²SCAN+rVV10 potentials and edges of a bulk crystal in our DFT code, 2 runs (4 to 6 atoms): 4 to 5 s each on 16 vCPUs (AMD EPYC).", "HSE06 band edges of a bulk crystal in our DFT code, 2 runs (4 to 6 atoms): 16 to 32 s each on 16 vCPUs (AMD EPYC).", "r²SCAN+rVV10 relaxation of a slab in our DFT code, 3 runs (80 to 242 atoms): 137 to 2,086 s each on 16 vCPUs (AMD EPYC).", "r²SCAN+rVV10 single point of a slab in our DFT code (242 atoms): 375 s on 60 vCPUs (Intel Xeon).", "r²SCAN+rVV10 single point of a slab in our DFT code, 2 runs (80 to 162 atoms): 61 to 311 s each on 16 vCPUs (AMD EPYC, Intel Xeon)."]}